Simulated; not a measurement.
{"series": "Adsorption of ammonia and the primary amines, RNH2, on amorphous SiO₂ with 4.1 Si–CH₃ per nm²", "what_changes": "the group R", "about": "These values are gathered from the members' own records, and the series may have further members that aren't given here. A pair of members is compared in the methods that have both. The methods disagree on it if two put it in opposite orders, each by more than any stated margin, and it's otherwise too close to tell if one is within that margin. Signs are counted likewise. A percentage is null where the mean size is within the margin. Agreement between methods doesn't show that they're right.", "quantities": [{"quantity": "adsorption energy, in eV", "methods_and_checks": ["Plane-wave PAW DFT, with one adsorbate in a periodic slab's cell. A learned potential proposed the poses, r²SCAN+rVV10 relaxed the best, and the other functionals took its lowest structure, which they relaxed again on metals and left as it was elsewhere, so another form may be lower in them. Each value is for the lowest structure found in which the adsorbate stays whole, counted from the clean slab and the free adsorbate, and is negative for binding. A member that reacted in every start, or in effect in its lowest structure, is missing. Reactions weren't searched for and no barrier was calculated, so a member with no remark on a lower product may be only metastable too. Members can also differ in their cell, as each one's coverage shows, and unlike surfaces in their slab's thickness and in how fully they're ended."], "members": [{"member": "NH3", "note": "0.7 per nm²; hydrogen-bonded, reaching below the outermost atoms; its class is unchecked against measurements", "r²SCAN+rVV10": -0.37, "rev-vdW-DF2": -0.36, "RPBE-D3": -0.37, "HSE06-D3": -0.4, "ωB97M-V": -0.38}, {"member": "BuNH2", "note": "0.7 per nm²; no bond to the surface, reaching below the outermost atoms; its class is unchecked against measurements", "r²SCAN+rVV10": -0.61, "rev-vdW-DF2": -0.58, "RPBE-D3": -0.64, "HSE06-D3": -0.68, "ωB97M-V": -0.67}, {"member": "aniline", "note": "0.7 per nm²; no bond to the surface, reaching below the outermost atoms; its class is unchecked against measurements", "r²SCAN+rVV10": -0.83, "rev-vdW-DF2": -0.76, "RPBE-D3": -0.78, "HSE06-D3": -0.93, "ωB97M-V": -0.92}], "agreement": {"margin": 0.05, "all methods": {"on_each_member's_sign": {"agree": 3, "disagree": 0}, "on_each_pair's_order": {"agree": 3, "disagree": 0}}, "rev-vdW-DF2 against r²SCAN+rVV10": {"on_each_member's_sign": {"agree": 3, "disagree": 0}, "on_each_pair's_order": {"agree": 3, "disagree": 0}, "mean_difference": 0.0367, "mean_absolute_difference_as_percent_of_the_mean_size": 6.1, "mean_absolute_difference_in_changes_between_members_as_percent_of_their_mean_size": 13.0}, "RPBE-D3 against r²SCAN+rVV10": {"on_each_member's_sign": {"agree": 3, "disagree": 0}, "on_each_pair's_order": {"agree": 3, "disagree": 0}, "mean_difference": 0.00667, "mean_absolute_difference_as_percent_of_the_mean_size": 4.4, "mean_absolute_difference_in_changes_between_members_as_percent_of_their_mean_size": 17.4}, "HSE06-D3 against r²SCAN+rVV10": {"on_each_member's_sign": {"agree": 3, "disagree": 0}, "on_each_pair's_order": {"agree": 3, "disagree": 0}, "mean_difference": -0.0667, "mean_absolute_difference_as_percent_of_the_mean_size": 11.0, "mean_absolute_difference_in_changes_between_members_as_percent_of_their_mean_size": 15.2}, "ωB97M-V against r²SCAN+rVV10": {"on_each_member's_sign": {"agree": 3, "disagree": 0}, "on_each_pair's_order": {"agree": 3, "disagree": 0}, "mean_difference": -0.0533, "mean_absolute_difference_as_percent_of_the_mean_size": 8.8, "mean_absolute_difference_in_changes_between_members_as_percent_of_their_mean_size": 17.4}}}]}